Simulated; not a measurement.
{"property": "local vibrational modes of a defect", "host": "silicon", "formula": "Si", "defect": "N on a site of Si paired with Sb on a site of Si", "symbol": "N_Si–Sb_Si", "charge": "0", "space_group_of_the_host": "Fd-3m", "series": ["Local modes of N on a site of Si paired with another defect, in silicon", "Local modes of N_Si–Sb_Si in silicon, by charge", "Local modes of N_Si–Sb_Si(0) across hosts"], "method": "Every value is calculated by DFT, and not measured, in the plane-wave PAW program VASP 6.6.1, and is in the meta-GGA r²SCAN unless it's under another method's name. The cell has 216 sites, on the lattice of r²SCAN in our DFT code, with one mean-value k-point, a cutoff of 500 eV and the PAW files N_GW_new, Sb_GW and Si. Each run began with a rough one in PBEsol. The form and spin that it starts from were the lowest at this charge in HSE06, in a search of many sites, shapes and spins in our DFT code, on an earlier build, in which this charge is stable for some Fermi levels. That leaves out states whose carrier spreads into the host's bands. Such a search misses a lower form in about 4% of cases. r²SCAN relaxed that start, and moved the light atom (N#1) by ±0.02 Å along three axes. The other force constants began as the perfect supercell's in r²SCAN, with guessed springs for new bonds. Those that a local mode needs were then calculated, by further moves along it, until at least 95% of it lay along calculated moves. That analysis is by our own code. To compare methods, r²SCAN, the screened hybrid HSE06 and the GGAs PBEsol and RPBE were each set to relax the defect in a cell of 64 sites with one k-point, and to move it there along the highest of those modes, up to three (only the highest of a degenerate set), allowing for a small change in their shape. All keep that one lattice. Each method's own would change its values. There is no dispersion term, spin–orbit coupling, temperature or zero-point expansion of the lattice.", "lab_check": "For modes of heavier atoms, r²SCAN passed a check against 45 measured lines in semiconductors, with none in an oxide. It found no mode for one. Its harmonic values of the rest were 2.0% off on average and 9% at worst, and its changes between defects in one host were 8% off, with the right sign in 269 of the 270 that were over 3%. HSE06 was about 2% off, and PBEsol and RPBE 3 to 4% too low. Over both H and heavier atoms, 45 isotope shifts were 4.6% off. Most of the measured lines were read in abstracts, reviews and tables, and no mode in a gap of the host's bands was among them.", "known_error": "In four defects in silicon, a 2×2×2 k-mesh changed the local modes in this cell by at most 1.3%. But it changed the two of H beside Pt by 6% and 25%, and H beside Ag didn't converge on it, so a defect with a deep level and a soft bond can be much further off. Harder PAW files at 950 eV changed 115 defects' modes by 0.5% on average and 7% at most. Moving every atom changed three defects' by at most 0.2%. A mode near a band's edge can count as local in one cell and not in another, and one can be missed if it's weakly localised, above all in a gap, or if it lies mostly on a displaced neighbour. Under 1,000 cm⁻¹ HSE06's values, which come from its forces, are now and then rough. ", "definitions": "A local mode here lies outside the perfect crystal's phonon bands (over 1% above their top, or in a gap and 2.5% clear of them), and has at least 30% of its kinetic energy on the light atoms and their neighbours. The defect's other atoms may have modes of their own, which are given apart, and only where they were calculated and lie over 2% above the bands. The point group is that of the atoms within about 3 Å of the defect, to 0.05 Å. Modes that it makes degenerate are given as one, at their mean, since the cell's shape and its k-points can split them, and can lower the point group too. Wavenumbers are harmonic unless they're called anharmonic, and are for each element's commonest isotope. Whether a mode shows in infrared absorption or Raman scattering isn't calculated. A light atom's force constants and own wavenumbers are with every other atom held, along its three principal axes, and aren't lines of a spectrum. Its quartiles are those of the wavenumbers among which its kinetic energy along that axis is shared once all atoms move. Inside the host's bands these are rough, since they rest mostly on the perfect crystal's force constants, and are no sharp lines. A small v is a vacancy.", "structure_in_r²SCAN": {"shape": "One N lies 0.83 Å from a 4-fold site of Si, with 3 Si at 1.83 to 1.84 Å. One Sb lies on a 4-fold site of Si, with 3 Si at 2.55 Å and 1 N at 3.06 Å. Those two atoms are 3.06 Å apart.", "point_group": "C3v", "atoms_Å": {"N#1": "0.000 0.000 0.000", "Si#2": "1.461 0.777 0.783", "Si#3": "-0.782 0.776 -1.462", "Si#4": "-0.778 -1.471 0.778", "Sb#5": "1.761 -1.780 -1.762"}, "largest_force_left_eV/Å": 0.009}, "electrons_in_r²SCAN": {"net_spin_μB": 0, "least_gap_within_one_spin_at_the_k_point_eV": 1.07, "energies_of_other_net_spins_above_it_unrelaxed_with_64_sites_and_one_k_point_eV": {"2 μB": 1.19}}, "top_of_the_host's_phonon_bands_in_r²SCAN": "519 cm⁻¹, from the force constants of a perfect cell of 216 sites.", "local_modes": [{"r²SCAN_wavenumber_cm⁻¹": 676, "degeneracy": 2, "split_in_this_cell_into_cm⁻¹": [681, 671], "lies": "30% above the host's phonon bands", "shares_of_its_kinetic_energy": {"N#1": 0.79, "Si#2": 0.07, "Si#3": 0.07, "Si#4": 0.07}, "isotopes_in_r²SCAN": [{"change": "¹⁵N in place of ¹⁴N at N#1", "wavenumber_cm⁻¹": 658, "shift_cm⁻¹": -17.8}], "by_method_with_64_sites_and_one_k_point_cm⁻¹": {"r²SCAN": 681, "HSE06": 701, "PBEsol": 685, "RPBE": 669}, "methods'_range_as_%_of_their_mean": 4.7}], "light_atoms_in_r²SCAN": [{"atom": "N#1", "neighbours_Å": {"Si#2": 1.831, "Si#3": 1.831, "Si#4": 1.837}, "principal_axes": [{"axis": "0.71 0.01 0.70", "force_constant_eV/Å²": 19.5, "own_wavenumber_cm⁻¹": 615, "quartiles_cm⁻¹": [680, 680, 680]}, {"axis": "-0.39 -0.82 0.41", "force_constant_eV/Å²": 18.9, "own_wavenumber_cm⁻¹": 606, "quartiles_cm⁻¹": [670, 670, 670]}, {"axis": "-0.58 0.57 0.58", "force_constant_eV/Å²": 5.57, "own_wavenumber_cm⁻¹": 329, "quartiles_cm⁻¹": [300, 330, 350]}]}], "bonds_by_method_with_64_sites_and_one_k_point_Å": {"mean from N#1 to Si#2, Si#3 and Si#4": {"r²SCAN": 1.84, "HSE06": 1.835, "PBEsol": 1.84, "RPBE": 1.851}}, "host_crystal": {"primitive_cell_Å": ["0.0000 2.7221 -2.7221", "-2.7221 -2.7221 0.0000", "0.0000 2.7221 2.7221"], "supercell_matrices": {"216 sites": [[-3, -6, -3], [-3, 0, 3], [-3, 0, -3]], "64 sites": [[-2, -4, -2], [-2, 0, 2], [-2, 0, -2]]}}, "run_times": ["r²SCAN relaxation, force constants and local modes, in VASP, in the main cell (216 atoms): 4,212 s on 32 vCPUs (AMD EPYC).", "r²SCAN relaxation and displacements, in VASP, in the small cell (64 atoms): 302 s on 16 vCPUs (AMD EPYC).", "HSE06 relaxation and displacements, in VASP, in the small cell (64 atoms): 346 s on 16 vCPUs (AMD EPYC).", "PBEsol relaxation and displacements, in VASP, in the small cell (64 atoms): 96 s on 16 vCPUs (AMD EPYC).", "RPBE relaxation and displacements, in VASP, in the small cell (64 atoms): 99 s on 16 vCPUs (AMD EPYC).", "r²SCAN single point at another spin, in VASP, in the small cell (64 atoms): 73 s on 16 vCPUs (AMD EPYC)."]}